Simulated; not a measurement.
{"material": "Fd-3m ZnGa₂O₄(100) on P6₃mc InN(11-20)", "family": "junctions of semiconductors and insulators", "design": {"substrate": "InN", "film": "ZnGa2O4", "fit": 1}, "method": "One abrupt interface between two stoichiometric slabs in vacuum, at 0 K, with the film strained to the substrate. Each crystal was relaxed beforehand in r²SCAN+rVV10 in VASP. The learned potential PET-MAD ranked its faces and endings, and with D3 chose the arrangement, and but for a ferromagnet set the film's thinning and inner displacements and each slab's far face, which DFT holds as they are. r²SCAN+rVV10 in our DFT code (PAW, 480 eV, dipole correction) relaxed up to 6 Å on each side of the interface, and the same atoms of each slab alone, for up to three pairs of endings. The values are those of the pair with the highest work of separation less what its two cuts cost in the potential. Band edges are those of the unstrained bulk crystals in HSE06, plus any spin–orbit shift from r²SCAN in VASP, lined up by the atoms' potentials in each slab's middle, and followed to the interface along any field there.", "check_against_measurements": {"summary": "The valence offsets were compared with published measurements on 103 pairs, whatever face was measured, and the conduction offsets on 40, many of them derived from measured gaps. They were 0.91 and 0.93 eV off (root mean square). Half of the valence offsets were within 0.38 eV, but 19 missed by over 1 eV, and the worst by 3.9 eV. Sorted afterwards, those with a face that is said to be made neutral by a partly filled plane, or with a warning of a field, did no better than predicting no change, and those with a gap of over 6 eV were about 1.2 eV off. The work and the dipole are unchecked. About a fifth of the library was added after this comparison: most of its magnets, ordered alloys and semimetals, every crystal of over 24 atoms, and those with Pr, Nd or a noble gas.", "properties": {"valence offset": {"bar": "missed, with a mean error in a change of 0.92 eV, against a bar of 0.35 and 1.76 for predicting no change", "least_change_taken_as_resolved": "0.95 eV"}, "conduction offset": {"bar": "missed, with a mean error in a change of 0.70 eV, against a bar of 0.35 and 1.42 for predicting no change", "least_change_taken_as_resolved": "0.95 eV"}}}, "known_limit": "An outer plane is only partly filled on ZnGa₂O₄(100) (which keeps GaO₂ of a plane of Ga₂O₄). Such a face's bare levels may be far from a real surface's, and so may the line-up where the crystals hardly bond. The comparison with measurements didn't count these among its partly filled polar planes. Where a line on other endings gives only their values, their warnings weren't printed. Such an ending may have a field, charge in its bands, next to no gap or rearranged atoms, as about half of those in a test of junctions did. Our DFT code often warns that a k-mesh, which is shifted off Γ, lacks the crystal's symmetry. For 107 bulk crystals with that warning, the HSE06 gaps were within 0.1 eV of VASP's. Its effect on the slabs is untested.", "warnings": ["Nothing tests whether the two crystals would react, or whether this interface could be grown. Other faces, endings or oxygen contents can give very different values."], "caution": "Some of these results are doubtful; see the notes after them.", "substrate": {"formula": "InN", "space_group": "P6_3mc", "lattice_lengths_A": [3.54, 3.54, 5.723], "face": "(11-20)", "cells_in_the_ending": 1, "outer_planes_before_relaxing": "In₂N₂, In₂N₂ at 1.8 Å", "hse06_gap_eV": 0.68, "spin_orbit_coupling_included": true, "bare_ionisation_energy_eV": 5.96, "bare_electron_affinity_eV": 5.27}, "film": {"formula": "ZnGa2O4", "space_group": "Fd-3m", "lattice_lengths_A": [8.322, 8.322, 8.322], "face": "(100)", "cells_in_the_ending": 1, "outer_planes_before_relaxing": "GaO₂, Zn at 1.1 Å, Ga₂O₄ at 2.2 Å", "hse06_gap_eV": 4.42, "spin_orbit_coupling_included": true, "bare_ionisation_energy_eV": 9.68, "bare_electron_affinity_eV": 5.26}, "fit": "1 cell of ZnGa₂O₄(100) on 1 of InN(11-20), with [01-1] along [0001], in 35.1 Å² and 115 atoms; the film is strained by +4.2% and −2.8% in the plane and −0.9% along its normal", "values": {"valence_offset_eV": -2.29, "conduction_offset_eV": 1.45, "work_of_separation_J_per_m2": 2.86, "shortest_distance_across_A": 1.9, "interface_dipole_eV": 1.44, "alignment": "straddling (type I), with the lower conduction edge in InN and the higher valence edge in InN"}, "standard_errors": {}, "definitions": {"valence_offset_eV": "The film's valence edge less the substrate's.", "conduction_offset_eV": "The film's conduction edge less the substrate's.", "work_of_separation_J_per_m2": "The energy to part the interface into two relaxed slabs, with the film still strained.", "shortest_distance_across_A": "The shortest distance between an atom of the substrate and one of the film.", "interface_dipole_eV": "How far joining raises the film's levels against the substrate's, from where a common vacuum level puts them."}, "search": ["the learned potential PET-MAD, with D3's dispersion, relaxed 30 placings of 2 pairs of endings, and has a work of separation of 2.78 J/m² for this one", "InN ends, before relaxing and in one cell of its face, in In₂N₂, In₂N₂ at 1.8 Å", "ZnGa₂O₄ ends, before relaxing and in one cell of its face, in GaO₂, Zn at 1.1 Å, Ga₂O₄ at 2.2 Å"], "other_endings": ["in the same DFT with ZnGa₂O₄ ending in another arrangement of the same planes, which ranks 0.13 J/m² behind: valence offset −1.61 eV, conduction offset +2.12 eV, dipole +1.51 eV and work of separation 2.71 J/m²"], "bonding": "shortest distance across 1.90 Å (Ga–N, the film's atom first); contacts within 1.17 times their covalent radii and 0.7 Å of both atoms' shortest: Ga–N 2.8 per nm² at 1.90 Å, Zn–N 2.8 per nm² at 2.03 Å, O–In 5.7 per nm² at 2.10 Å", "structure": {"cell_A": [[5.723, 0.0, 0.0], [0.0, 6.132, 0.0], [0.0, 0.0, 56.0]], "symbols": "In In N N In In N N In In N N In In N N In In N N In In N N In In N N In In N N In In N N In In N N In In N N In In N N In In N N O O Ga Zn O O Ga Ga O O Zn O O Ga Ga O O Zn O O Ga Ga O O Zn O O Ga Ga O O Zn O O Ga Ga O O Zn O O Ga Ga O O Zn O O Ga Ga O O Zn O O Ga Ga O O Zn Ga O O", "substrate_atoms": 52, "positions_from_the_learned_potential_A": [[5.6, 3.88, 7.64], [2.74, 2.25, 7.64], [3.57, 4.13, 7.39], [0.71, 2.0, 7.39], [0.01, 0.99, 9.14], [2.87, 5.14, 9.15], [3.57, 1.03, 9.19], [0.71, 5.1, 9.19], [0.0, 4.08, 10.98], [2.87, 2.05, 10.98], [3.56, 4.1, 10.95], [0.7, 2.03, 10.95], [0.01, 1.02, 12.72], [2.87, 5.11, 12.72], [3.57, 1.02, 12.72], [0.7, 5.11, 12.72], [0.01, 4.09, 14.5], [2.87, 2.04, 14.5], [3.57, 4.09, 14.5], [0.7, 2.04, 14.5], [0.01, 1.02, 16.27], [2.87, 5.11, 16.27], [3.57, 1.02, 16.27], [0.7, 5.11, 16.27], [0.01, 4.09, 18.04], [2.87, 2.04, 18.04], [3.57, 4.09, 18.04], [0.7, 2.04, 18.04], [0.01, 1.02, 19.81], [2.87, 5.11, 19.81], [3.57, 1.02, 19.81], [0.7, 5.11, 19.81], [0.01, 4.09, 21.58], [2.87, 2.04, 21.58], [3.57, 4.09, 21.58], [0.7, 2.04, 21.58], [0.01, 1.02, 23.35], [2.87, 5.11, 23.35], [3.57, 1.02, 23.35], [0.7, 5.11, 23.35], [0.0, 4.09, 25.11], [2.87, 2.05, 25.09], [3.56, 4.09, 25.12], [0.7, 2.05, 25.11], [0.01, 1.02, 26.87], [2.88, 5.09, 26.94], [3.57, 1.0, 26.82], [0.71, 5.11, 26.86], [5.72, 4.12, 28.65], [2.9, 2.02, 28.59], [3.58, 4.03, 28.72], [0.74, 2.09, 28.7], [3.29, 4.44, 48.61], [2.27, 1.31, 48.61], [2.79, 2.87, 48.14], [2.75, 5.94, 47.66], [1.16, 2.94, 46.54], [4.31, 2.8, 46.54], [5.55, 4.37, 46.37], [5.67, 1.38, 46.36], [4.35, 5.96, 46.36], [1.14, 5.91, 46.36], [2.74, 2.87, 45.28], [5.63, 1.19, 44.42], [5.59, 4.55, 44.43], [1.31, 5.92, 44.37], [4.18, 5.96, 44.37], [2.75, 4.56, 44.28], [2.74, 1.18, 44.28], [5.61, 2.87, 43.37], [4.04, 5.94, 42.38], [1.44, 5.93, 42.38], [2.74, 1.34, 42.31], [2.74, 4.4, 42.31], [1.44, 2.87, 42.23], [4.04, 2.87, 42.23], [5.61, 5.94, 41.21], [2.74, 4.25, 40.34], [2.75, 1.49, 40.34], [4.17, 2.87, 40.24], [1.31, 2.87, 40.24], [5.61, 1.49, 40.15], [5.6, 4.25, 40.15], [2.74, 5.94, 39.27], [1.18, 2.87, 38.26], [4.31, 2.86, 38.26], [5.61, 4.4, 38.18], [5.61, 1.34, 38.18], [4.31, 5.93, 38.1], [1.18, 5.94, 38.1], [2.74, 2.87, 37.09], [5.6, 1.18, 36.21], [5.61, 4.56, 36.21], [1.31, 5.94, 36.12], [4.17, 5.94, 36.12], [2.75, 4.56, 36.02], [2.74, 1.18, 36.02], [5.6, 2.87, 35.22], [4.05, 5.93, 34.11], [1.43, 5.92, 34.11], [2.73, 1.31, 34.05], [2.76, 4.43, 34.06], [1.45, 2.9, 34.07], [4.03, 2.86, 34.06], [5.61, 5.79, 32.89], [2.75, 4.2, 32.01], [2.71, 1.6, 32.11], [4.18, 2.81, 32.15], [1.28, 2.89, 32.17], [5.65, 1.47, 31.84], [5.56, 4.06, 31.89], [2.9, 5.18, 30.25], [0.02, 0.91, 30.02], [3.94, 0.65, 29.79], [1.0, 5.51, 29.87]], "relaxed_positions_A": [[5.6, 3.88, 7.64], [2.74, 2.25, 7.64], [3.57, 4.13, 7.39], [0.71, 2.0, 7.39], [0.01, 0.99, 9.14], [2.87, 5.14, 9.15], [3.57, 1.03, 9.19], [0.71, 5.1, 9.19], [0.0, 4.08, 10.98], [2.87, 2.05, 10.98], [3.56, 4.1, 10.95], [0.7, 2.03, 10.95], [0.01, 1.02, 12.72], [2.87, 5.11, 12.72], [3.57, 1.02, 12.72], [0.7, 5.11, 12.72], [0.01, 4.09, 14.5], [2.87, 2.04, 14.5], [3.57, 4.09, 14.5], [0.7, 2.04, 14.5], [0.01, 1.02, 16.27], [2.87, 5.11, 16.27], [3.57, 1.02, 16.27], [0.7, 5.11, 16.27], [0.01, 4.09, 18.04], [2.87, 2.04, 18.04], [3.57, 4.09, 18.04], [0.7, 2.04, 18.04], [0.01, 1.02, 19.81], [2.87, 5.11, 19.81], [3.57, 1.02, 19.81], [0.7, 5.11, 19.81], [0.01, 4.09, 21.58], [2.87, 2.04, 21.58], [3.57, 4.09, 21.58], [0.7, 2.04, 21.58], [0.01, 1.02, 23.35], [2.87, 5.11, 23.35], [3.57, 1.02, 23.35], [0.7, 5.11, 23.35], [0.0, 4.1, 25.12], [2.87, 2.05, 25.09], [3.56, 4.1, 25.13], [0.7, 2.06, 25.12], [0.02, 1.03, 26.87], [2.88, 5.09, 26.95], [3.57, 1.0, 26.82], [0.71, 5.11, 26.87], [5.72, 4.13, 28.67], [2.9, 2.03, 28.59], [3.58, 4.03, 28.74], [0.73, 2.1, 28.71], [3.28, 4.43, 48.59], [2.27, 1.3, 48.6], [2.79, 2.86, 48.12], [2.74, 5.92, 47.65], [1.15, 2.93, 46.52], [4.31, 2.79, 46.53], [5.54, 4.36, 46.36], [5.66, 1.37, 46.35], [4.35, 5.95, 46.34], [1.13, 5.9, 46.35], [2.73, 2.86, 45.26], [5.62, 1.18, 44.41], [5.58, 4.54, 44.42], [1.3, 5.9, 44.36], [4.17, 5.94, 44.36], [2.74, 4.55, 44.26], [2.73, 1.17, 44.26], [5.6, 2.86, 43.36], [4.03, 5.93, 42.37], [1.44, 5.92, 42.37], [2.74, 1.32, 42.29], [2.74, 4.39, 42.29], [1.44, 2.85, 42.22], [4.04, 2.86, 42.21], [5.6, 5.92, 41.2], [2.73, 4.24, 40.32], [2.74, 1.48, 40.32], [4.17, 2.86, 40.23], [1.3, 2.86, 40.23], [5.6, 1.48, 40.14], [5.59, 4.24, 40.14], [2.74, 5.93, 39.26], [1.17, 2.86, 38.25], [4.3, 2.85, 38.25], [5.6, 4.39, 38.17], [5.6, 1.32, 38.17], [4.3, 5.92, 38.09], [1.17, 5.93, 38.09], [2.74, 2.86, 37.08], [5.59, 1.17, 36.2], [5.6, 4.55, 36.2], [1.3, 5.92, 36.1], [4.17, 5.92, 36.11], [2.74, 4.54, 36.01], [2.73, 1.17, 36.01], [5.59, 2.86, 35.2], [4.05, 5.92, 34.1], [1.42, 5.91, 34.11], [2.72, 1.3, 34.03], [2.75, 4.42, 34.04], [1.44, 2.89, 34.06], [4.03, 2.85, 34.05], [5.61, 5.78, 32.87], [2.75, 4.19, 32.02], [2.7, 1.59, 32.1], [4.18, 2.79, 32.13], [1.27, 2.88, 32.16], [5.64, 1.46, 31.85], [5.55, 4.05, 31.88], [2.9, 5.19, 30.26], [0.02, 0.91, 30.02], [3.94, 0.66, 29.79], [1.0, 5.51, 29.88]], "largest_force_eV_per_A": 0.054}, "notes_on_the_results": {"warnings": ["r²SCAN all but closes InN's gap, so its edges are less sure."]}, "run_times": ["structure search with the learned potential PET-MAD and D3 (115 atoms): 426 s on 16 vCPUs (AMD EPYC).", "r²SCAN+rVV10 potentials and edges of a bulk crystal in our DFT code, 2 runs (4 to 14 atoms): 4 s each on 16 vCPUs (AMD EPYC).", "HSE06 band edges of a bulk crystal in our DFT code, 2 runs (4 to 14 atoms): 6 to 18 s each on 16 vCPUs (AMD EPYC, Intel Xeon).", "r²SCAN+rVV10 relaxation of a slab in our DFT code, 5 runs (52 to 115 atoms): 45 to 352 s each on 16 vCPUs (AMD EPYC).", "r²SCAN+rVV10 single point of a slab in our DFT code, 5 runs (52 to 115 atoms): 19 to 162 s each on 16 vCPUs (AMD EPYC, Intel Xeon)."]}